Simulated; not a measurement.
{"formula": "Fr2EuBr4", "space_group": "I4/mmm", "property": "magnetic ground state among collinear orders", "method": {"name": "r²SCAN+rVV10", "program": "dft", "known_error": "On compounds whose moments are Eu's in our tests, it told rightly whether a magnet has a net moment or is an antiferromagnet in 40 of 65, gave a net moment to 25 of the 51 antiferromagnets, and gave moments to all 6 that have no magnetic order."}, "notes": ["The moments are spins alone, and a site's is that within a sphere whose radius is about 0.4 of its atom's shortest bond.", "The values with spin–orbit coupling rest on a further run, with no atom moved and the spins started along c. All the others leave it out.", "Nearly all the compounds of Fr from which the hull is built are copies of like elements' compounds, so a missing competing phase is likelier than usual.", "r²SCAN can make the volume of a compound of divalent Eu 5% too small.", "r²SCAN puts europium's filled 4f states too high, so the real gap may be much wider than r²SCAN's.", "With spin–orbit coupling a gap in r²SCAN+rVV10 is usually too narrow, so it needn't be nearer the real one than the gap without."], "caution": "Some of these results are doubtful; see the notes after them.", "structure": {"cell": {"a": 5.827, "c": 18.314}, "sites": [["Fr", "4e", 0, 0, 0.3594], ["Eu", "2a", 0, 0, 0], ["Br", "4c", 0, 0.5, 0], ["Br", "4e", 0, 0, 0.1628]], "relaxed_in": "r²SCAN+rVV10", "starting_structure": "a guess, made by putting other elements into another crystal's structure, with its cell estimated from like compounds, by learned potentials and a fit to DFT's volumes"}, "values": {"magnetic_order": "ferromagnetic", "kind_of_order_is_decided_in_this_method": false, "net_moment_μB_per_formula_unit": 7.0, "magnetisation_T": 0.26, "site_moments_μB": {"Eu": 6.87}, "with_spin_orbit": {"sizes_of_spin_moments_μB": {"Eu": 6.84}, "net_spin_moment_μB_per_formula_unit": 6.98}, "without_it_on_the_same_k_points": {"sizes_of_spin_moments_μB": {"Eu": 6.87}, "net_spin_moment_μB_per_formula_unit": 7.0}, "list_of_orders": [{"order": "spins opposed in none of the Eu–Eu pairs at 5.83 Å and all at 10.04 Å", "energy_meV_per_magnetic_atom": 0.0}, {"order": "parallel spins", "energy_meV_per_magnetic_atom": 0}, {"order": "spins opposed in half of the Eu–Eu pairs at 5.83 Å and half at 10.04 Å", "energy_meV_per_magnetic_atom": 0.9}, {"order": "spins opposed in all of the Eu–Eu pairs at 5.83 Å and half at 10.04 Å", "energy_meV_per_magnetic_atom": 1.6}]}, "ground_state": {"method": "r²SCAN+rVV10", "program": "dft", "energy_above_hull_meV_per_atom": 28}, "notes_on_the_results": {"notes": ["By their coarse meshes of k-points, the list's energies can be several meV off.", "The magnetic order is undecided, since the lowest states are too close to rank with confidence. One of them has opposed spins and no net moment, and the values are for another. The pairs that Br bridges at over 140° are Eu–Br–Eu at 5.83 Å (180°).", "This is the lowest state found from four collinear starts. The list's distances and energies, per Eu, are from rougher runs with fewer k-points, on the structure relaxed from parallel spins. With the full k-points, and relaxed only where that promised a gain, the best other state lies within 0.1 meV per Eu of it. In the rougher runs, an opposed order at +1.6 meV per Eu has a gap in r²SCAN+rVV10 that is 0.06 eV wider than parallel spins'."]}}